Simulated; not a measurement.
{"formula": "La3Mg3Pt2Cu", "space_group": "P-62m", "property": "orbital make-up of the electronic states", "method": {"name": "r²SCAN, with Löwdin's projections of the states", "program": "our DFT code", "known_error": "In our tests on 61 crystals, our DFT code and VASP agreed within 0.05 eV on a centre and 1 point on a share nine times in ten, but another choice of orbitals often changes a share by 10 to 60% of itself, and typically moves a centre by 0.1 eV, or by 0.3 for an early metal's d and 0.7 for a metal's p."}, "notes": ["Our DFT code projects the states on free atoms' orbitals, made orthogonal by Löwdin's method, and our own script averages over energy, so counts and shares are approximate.", "A shell's centre is the mean energy of the middle 80% of its filled states, over all its element's atoms, and its marks are the means around their 10% and 90% points. Its count includes its share of the bonds, so a formally empty shell has one too.", "Energies are from the Fermi level, and states are counted down to −12 eV, or −17 for La 5d. A shell may have gaps between its marks, so its centre is a mean and needn't be a level. Weight in a distant band can pull a mark far out, and the centre too.", "Densities of states are of both spins, and are converged to about 5%, except beside narrow peaks and in dips. Those at the Fermi level are averaged over about 0.1 eV, so beside a steep edge they take in its tail.", "The rest of the states lies in shells that aren't named, such as most elements' outer s, or in no orbital, as between the atoms. Most metals' empty p shells aren't projected on, so their neighbours' counts and shares take in part of that weight.", "The d shell of La is wide enough to take in part of the neighbours' states, so its weight in the filled states and at the Fermi level can be too high.", "The f shell of La is empty in the free atom, so its count is mixed in from other states, and its weight in the filled states and at the Fermi level depends much on the projection.", "These states are calculated without spin–orbit coupling, which would split Pt 5d."], "values": {"filled_shells": {"La 5d": {"electrons_per_atom": 2.5, "centre_eV": -2.19, "lower_mark_eV": -4.4, "upper_mark_eV": -0.2}, "La 4f": {"electrons_per_atom": 0.2, "centre_eV": -1.96, "lower_mark_eV": -3.7, "upper_mark_eV": -0.1}, "Pt 5d": {"electrons_per_atom": 9.0, "centre_eV": -3.41, "lower_mark_eV": -4.0, "upper_mark_eV": -2.8}, "Cu 3d": {"electrons_per_atom": 9.8, "centre_eV": -3.08, "lower_mark_eV": -3.4, "upper_mark_eV": -2.9}}, "states_at_the_fermi_level_per_eV_per_atom": 0.67, "mean_states_per_eV_per_atom_in_ranges_from_the_fermi_level": {"−1.5 to 0 eV": 0.49, "−0.3 to 0 eV": 0.73, "0 to 0.3 eV": 0.69, "0 to 1.5 eV": 0.75}, "shares_at_the_fermi_level_percent": {"La 5d": 52, "La 4f": 6, "Pt 5d": 5, "Cu 3d": 1, "the rest": 36}, "states_at_the_fermi_level_per_eV_per_atom_of_its_element": {"La 5d": 1.03, "La 4f": 0.13, "Pt 5d": 0.14, "Cu 3d": 0.068}}, "structure": {"cell": {"a": 7.702, "c": 4.137}, "sites": [["La", "3f", 0.4193, 0, 0], ["Mg", "3g", 0.7653, 0, 0.5], ["Pt", "2d", "1/3", "2/3", 0.5], ["Cu", "1a", 0, 0, 0]], "relaxed_in": "r²SCAN", "starting_structure": "a guess, made by putting other elements into another crystal's structure, and relaxing or resizing it with learned potentials"}, "ground_state": {"method": "r²SCAN", "program": "our DFT code", "energy_above_hull_meV_per_atom": 0, "magnetic_order": "none"}, "notes_on_the_results": {"notes": ["Within 1.5 eV of the Fermi level the density of states, per eV and atom and averaged over about 0.1 eV, is highest (1.13) at the upper end of that range. Within 1.5 eV of the Fermi level it is lowest (0.26) at −0.95 eV."]}, "run_times": {"this_property": ["Our DFT code, r²SCAN single point with density of states (9 atoms, 324 k-points, 1,600-point k-mesh for the density of states): 25 s on 16 vCPUs (AMD EPYC)."]}}